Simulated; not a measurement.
{"formula": "La4Pd2Cu5", "space_group": "P2/m", "property": "plasma frequency and Fermi velocity", "method": {"name": "r²SCAN", "program": "The DFT code and BoltzTraP2 26.3.1", "known_error": "In our tests on 28 metals, its plasma frequencies missed the measured ones by 13% in the median and were mostly too high, most of all in the magnets Fe and FeSn, at 1.7 and 2.6 times the measured."}, "notes": ["BoltzTraP2 interpolated the bands from 1656 irreducible k-points. The sums over the Fermi surface are at 300 K, without spin–orbit coupling. The plasma frequency is Drude's, unscreened. All electrons are taken to have one mean free path λ, which isn't calculated. Correlations that make electrons heavier are left out."], "values": {"plasma_frequency_eV": 3.23, "rms_fermi_velocity_1e5_m_per_s": 3.79, "resistivity_times_mean_free_path_1e-16_ohm_m2": 19.1, "lowest_plasma_frequency_eV": 2.89, "highest_plasma_frequency_eV": 3.49, "resistivity_times_mean_free_path_along_best_axis_1e-16_ohm_m2": 16.7, "resistivity_times_mean_free_path_along_worst_axis_1e-16_ohm_m2": 23.0}, "structure": {"cell": {"a": 7.197, "b": 4.002, "c": 8.518, "beta": 86.95}, "sites": [["La", "2m", 0.2424, 0, 0.636], ["La", "2m", 0.2623, 0, 0.1459], ["Pd", "2n", 0.4373, 0.5, 0.355], ["Cu", "1b", 0, 0.5, 0], ["Cu", "2n", 0.0834, 0.5, 0.3761], ["Cu", "2n", 0.3649, 0.5, 0.9026]], "relaxed_in": "r²SCAN", "starting_structure": "a guess, made by putting other elements into a known structure and scaling its cell"}, "ground_state": {"method": "r²SCAN", "program": "dft", "energy_above_hull_meV_per_atom": 111, "magnetic_order": "none"}, "notes_on_the_results": {"notes": ["The plasma frequency is 3.49 eV at 7° from a, 3.29 along b and 2.89 at 7° from the normal to the ab plane, with a root mean square of 3.23. On their own k-mesh, these sums have 0.62 states per eV and atom at the Fermi level.", "The resistivity times λ is 16.7 × 10⁻¹⁶ Ω m² at 8° from a, 18.7 along b and 23.0 at 8° from the normal to the ab plane, with a harmonic mean of 19.1."]}, "run_times": {"this_property": ["r²SCAN single point with band energies, 8 runs (11 atoms, 192 k-points): from 10 s (bands at 95 k-points) to 45 s (bands at 828 k-points) on 16 vCPUs, summing to 3.5 min.", "BoltzTraP2, band interpolation and Boltzmann transport, 4 runs (11 atoms, 7 bands): from 4 s (95 irreducible k-points) to 15 s (1,656 irreducible k-points) on 4 vCPUs (AMD EPYC), summing to 28 s.", "Together these used 57 vCPU-minutes."]}}